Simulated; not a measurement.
{"series": "Wet etching by two HF, with 3 further water molecules: Si(OH)₃ bound to a bridging C", "what_changes": "the group that leaves", "about": "These values are gathered from the members' own records, and the series may have further members that aren't given here. A pair of members is compared in the methods that have both. The methods disagree on it if two put it in opposite orders, each by more than any stated margin, and it's otherwise too close to tell if one is within that margin. Signs are counted likewise. A percentage is null where the mean size is within the margin. Agreement between methods doesn't show that they're right.", "quantities": [{"quantity": "the free-energy barrier at 25 °C, in kJ/mol, as the largest rise from the separate reactants, their complex or an intermediate", "methods_and_checks": ["Each cluster is a free molecule, whose name gives the bond that breaks after a dash, or as atoms 1 and 2 of its SMILES, and one step's rate isn't a film's etch rate. The functionals' values are def2-TZVPD single points by PySCF 2.15.1, in SMD water unless another continuum is named, on B3LYP-D4's structures, which a learned potential proposed, and with B3LYP-D4's vibrations. Any CCSD(T) is Psi4 1.11's DLPNO, with MP2's correction to the basis limit and ωB97M-V's solvation. The separate reactants are the cluster alone, and the etchant with its waters, each at 1 mol/L but for water, which is pure. Every method's barrier is along the path whose top is the lowest found by ωB97M-V, though it may start from a minimum beside that path, and every method's highest free energy is on that same path, which needn't be the lowest by the other methods. These calculations missed their check against measurements. ωB97M-V's barriers are 13 kJ/mol (17%) off on average for molecules in water, and order 49 of 53 clearly different pairs rightly, but its differences are about as far off as the measured ones are large. Against films' etch rates it's 27 kJ/mol (30%) off for Si, Ge and their compounds, and 44 (54%) too low for metals' oxides. It orders only 24 of 35 clear pairs of films rightly, and wrongly makes nitride faster than silica in dilute HF, and Ge slower than Si in H₂O₂.", "The etchant's parts start together, and the cost of bringing them together from a dilute bath is left out."], "members": [{"member": "Si(OH)₃–CH₃", "note": "Associative. Its zero leaves out the coming together of HF and HF from a dilute bath, whose free energy is +4 kJ/mol by ωB97M-V at 1 mol/L, from three waters round each.", "ωB97M-V": 167.6, "PBE0-D3(BJ)": 164.4, "r²SCAN-D4": 146.9, "LC-ωPBE-D3(BJ)": 169.6, "CCSD(T)": 179.5, "ωB97M-V in C-PCM": 173.6}, {"member": "Si(OH)₃–CH₂SiH₃", "note": "Associative. Its zero leaves out the coming together of HF and HF from a dilute bath, whose free energy is +4 kJ/mol by ωB97M-V at 1 mol/L, from three waters round each.", "ωB97M-V": 164.6, "PBE0-D3(BJ)": 162.8, "r²SCAN-D4": 147.3, "LC-ωPBE-D3(BJ)": 168.6, "ωB97M-V in C-PCM": 171.7}], "agreement": {"margin": 4.0, "all methods": {"on_each_member's_sign": {"agree": 2, "disagree": 0}, "on_each_pair's_order": {"agree": 0, "disagree": 0, "too_close_to_tell": 1}}, "PBE0-D3(BJ) against ωB97M-V": {"on_each_member's_sign": {"agree": 2, "disagree": 0}, "on_each_pair's_order": {"agree": 0, "disagree": 0, "too_close_to_tell": 1}, "mean_difference": -2.5, "mean_absolute_difference_as_percent_of_the_mean_size": 1.5, "mean_absolute_difference_in_changes_between_members_as_percent_of_their_mean_size": null}, "r²SCAN-D4 against ωB97M-V": {"on_each_member's_sign": {"agree": 2, "disagree": 0}, "on_each_pair's_order": {"agree": 0, "disagree": 0, "too_close_to_tell": 1}, "mean_difference": -19.0, "mean_absolute_difference_as_percent_of_the_mean_size": 11.4, "mean_absolute_difference_in_changes_between_members_as_percent_of_their_mean_size": null}, "LC-ωPBE-D3(BJ) against ωB97M-V": {"on_each_member's_sign": {"agree": 2, "disagree": 0}, "on_each_pair's_order": {"agree": 0, "disagree": 0, "too_close_to_tell": 1}, "mean_difference": 3.0, "mean_absolute_difference_as_percent_of_the_mean_size": 1.8, "mean_absolute_difference_in_changes_between_members_as_percent_of_their_mean_size": null}, "ωB97M-V in C-PCM against ωB97M-V": {"on_each_member's_sign": {"agree": 2, "disagree": 0}, "on_each_pair's_order": {"agree": 0, "disagree": 0, "too_close_to_tell": 1}, "mean_difference": 6.55, "mean_absolute_difference_as_percent_of_the_mean_size": 3.9, "mean_absolute_difference_in_changes_between_members_as_percent_of_their_mean_size": null}}}, {"quantity": "the path's highest free energy above the separate reactants at 25 °C, in kJ/mol", "methods_and_checks": ["Each cluster is a free molecule, whose name gives the bond that breaks after a dash, or as atoms 1 and 2 of its SMILES, and one step's rate isn't a film's etch rate. The functionals' values are def2-TZVPD single points by PySCF 2.15.1, in SMD water unless another continuum is named, on B3LYP-D4's structures, which a learned potential proposed, and with B3LYP-D4's vibrations. Any CCSD(T) is Psi4 1.11's DLPNO, with MP2's correction to the basis limit and ωB97M-V's solvation. The separate reactants are the cluster alone, and the etchant with its waters, each at 1 mol/L but for water, which is pure. Every method's barrier is along the path whose top is the lowest found by ωB97M-V, though it may start from a minimum beside that path, and every method's highest free energy is on that same path, which needn't be the lowest by the other methods. These calculations missed their check against measurements. ωB97M-V's barriers are 13 kJ/mol (17%) off on average for molecules in water, and order 49 of 53 clearly different pairs rightly, but its differences are about as far off as the measured ones are large. Against films' etch rates it's 27 kJ/mol (30%) off for Si, Ge and their compounds, and 44 (54%) too low for metals' oxides. It orders only 24 of 35 clear pairs of films rightly, and wrongly makes nitride faster than silica in dilute HF, and Ge slower than Si in H₂O₂.", "The etchant's parts start together, and the cost of bringing them together from a dilute bath is left out."], "members": [{"member": "Si(OH)₃–CH₃", "ωB97M-V": 167.6, "PBE0-D3(BJ)": 164.4, "r²SCAN-D4": 146.9, "LC-ωPBE-D3(BJ)": 169.6, "CCSD(T)": 179.5, "ωB97M-V in C-PCM": 173.6}, {"member": "Si(OH)₃–CH₂SiH₃", "ωB97M-V": 164.6, "PBE0-D3(BJ)": 162.8, "r²SCAN-D4": 147.3, "LC-ωPBE-D3(BJ)": 168.6, "ωB97M-V in C-PCM": 171.7}], "agreement": {"margin": 4.0, "all methods": {"on_each_member's_sign": {"agree": 2, "disagree": 0}, "on_each_pair's_order": {"agree": 0, "disagree": 0, "too_close_to_tell": 1}}, "PBE0-D3(BJ) against ωB97M-V": {"on_each_member's_sign": {"agree": 2, "disagree": 0}, "on_each_pair's_order": {"agree": 0, "disagree": 0, "too_close_to_tell": 1}, "mean_difference": -2.5, "mean_absolute_difference_as_percent_of_the_mean_size": 1.5, "mean_absolute_difference_in_changes_between_members_as_percent_of_their_mean_size": null}, "r²SCAN-D4 against ωB97M-V": {"on_each_member's_sign": {"agree": 2, "disagree": 0}, "on_each_pair's_order": {"agree": 0, "disagree": 0, "too_close_to_tell": 1}, "mean_difference": -19.0, "mean_absolute_difference_as_percent_of_the_mean_size": 11.4, "mean_absolute_difference_in_changes_between_members_as_percent_of_their_mean_size": null}, "LC-ωPBE-D3(BJ) against ωB97M-V": {"on_each_member's_sign": {"agree": 2, "disagree": 0}, "on_each_pair's_order": {"agree": 0, "disagree": 0, "too_close_to_tell": 1}, "mean_difference": 3.0, "mean_absolute_difference_as_percent_of_the_mean_size": 1.8, "mean_absolute_difference_in_changes_between_members_as_percent_of_their_mean_size": null}, "ωB97M-V in C-PCM against ωB97M-V": {"on_each_member's_sign": {"agree": 2, "disagree": 0}, "on_each_pair's_order": {"agree": 0, "disagree": 0, "too_close_to_tell": 1}, "mean_difference": 6.55, "mean_absolute_difference_as_percent_of_the_mean_size": 3.9, "mean_absolute_difference_in_changes_between_members_as_percent_of_their_mean_size": null}}}]}